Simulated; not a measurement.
{"material": "C2/m TaAs₂(20-1) on Fm-3m Li₂S(111)", "family": "metals on semiconductors and insulators", "design": {"substrate": "Li2S", "film": "TaAs2", "fit": 1}, "method": "One abrupt interface between two stoichiometric slabs in vacuum, at 0 K, with the film strained to the substrate. Indices are on the axes of each space group's standard setting. Each crystal was relaxed beforehand in r²SCAN+rVV10 in VASP. The learned potential PET-MAD ranked its faces and endings, and with D3 chose the arrangement, and but for magnetic metals and some other magnets set the film's thinning and inner displacements and each slab's far face, which DFT holds as they are. r²SCAN+rVV10 in our DFT code (PAW, 480 eV, dipole correction) relaxed up to 6 Å on each side of the interface, and the same atoms of each slab alone, for up to three pairs of endings. The values are those of the pair with the highest work of separation less the cost of its two cuts, which is the potential's less what the bare slabs gain in DFT. Band edges are those of the unstrained bulk crystals in HSE06, plus any spin–orbit shift from r²SCAN in VASP, lined up by the atoms' potentials in each slab's middle, and followed to the interface along any field there.", "check_against_measurements": {"summary": "The barriers were compared with published measurements on 249 pairs, whatever face was measured and with a pair's two barriers related by its measured gap, and were 0.45 eV off for electrons and 0.53 for holes (root mean square), with the largest misses on wide gaps. Their differences between two substrates under one metal beat predicting none, though for electrons only narrowly without the gaps of over 5 eV, but those between two metals on one substrate didn't: they were 0.44 eV off against 0.38, though 70% of those measured at 0.2 eV or more had the right sign. The works were compared with those of 62 pairs, mostly from liquid drops on ceramics or glass and then raised by 28% (the median by which the solid metals' calculated surface energies exceed their liquids' measured surface tensions), and were 0.76 J/m² too high on average, most of all on nitrides, SiC and diamond, and their differences were worse than predicting none (1.04 against 0.54 J/m²). The dipole is unchecked. Where two metals' barriers were calculated to differ by 0.65 eV or more, the measured difference was typically a third of that, so a ranking of metals is the calculation's, and may not hold in real contacts. The 25 electron barriers that were calculated at 0.6 eV or less, with 1.5 eV or more for holes, were 0.5 eV too low on average. About a fifth of the library was added after this comparison: most of its magnets, ordered alloys and semimetals, every crystal of over 24 atoms, and those with Pr, Nd or a noble gas. Eleven electron barriers with those metals, seven of them Cr's, were then 0.77 eV off, or 0.43 without Cr on BN, which was 2.2 eV too low. Three more were stopped unfinished.", "properties": {"electron barrier": {"bar": "missed, with an error in a change of substrate of 0.63 eV, against a bar of 0.40 and 1.31 for predicting no change", "least_change_taken_as_resolved": "0.65 eV"}, "hole barrier": {"bar": "missed, with an error in a change of substrate of 0.80 eV, against a bar of 0.40 and 1.71 for predicting no change", "least_change_taken_as_resolved": "0.8 eV"}}, "failed": {"a barrier's change between two metals on one substrate": "an error of 0.44 eV, against a bar of 0.40 and 0.38 for predicting no change", "work of separation": "an error in a change of 1.04 J/m², against a bar of 0.45 and 0.54 for predicting no change"}}, "known_limit": "Against measurements of liquid metals on crystals with a gap, this method's works of separation did worse than predicting no change. They are those of ideal, clean faces, and can be many times the measured ones, above all on diamond, SiC and nitrides. Our DFT code often warns that a k-mesh, which is shifted off Γ, lacks the crystal's symmetry. For 107 bulk crystals with that warning, the HSE06 gaps were within 0.1 eV of VASP's. Its effect on the slabs is untested.", "warnings": ["Nothing tests how far the two crystals would react in time, or whether this interface could be grown. Other faces, endings or oxygen contents can give very different values."], "caution": "Some of these results are doubtful; see the notes after them.", "substrate": {"formula": "Li2S", "space_group": "Fm-3m", "lattice_lengths_A": [5.66, 5.66, 5.66], "face": "(111)", "cells_in_the_ending": 1, "outer_planes_before_relaxing": "Li, S at 0.8 Å, Li at 1.6 Å", "on_the_relaxed_bare_face": "each element's outermost atom lies at a depth of 0.0 Å for Li and 0.7 Å for S", "hse06_gap_eV": 4.32, "r2scan_rvv10_gap_without_spin_orbit_coupling_eV": 3.8, "spin_orbit_coupling_included": false, "bare_ionisation_energy_eV": 5.18, "bare_electron_affinity_eV": 0.85}, "film": {"formula": "TaAs2", "space_group": "C2/m", "lattice_lengths_A": [9.348, 3.406, 7.78], "face": "(20-1)", "cells_in_the_ending": 1, "outer_planes_before_relaxing": "As₂, Ta at 0.8 Å, Ta at 1.9 Å, As₂ at 2.6 Å", "on_the_relaxed_bare_face": "each element's outermost atom lies at a depth of 0.0 Å for As and 0.9 Å for Ta", "note": "The lattice lengths are the unstrained crystal's, and the bare levels the strained film's.", "bare_work_function_eV": 5.08}, "fit": "4 cells of TaAs₂(20-1) on 7 of Li₂S(111), with [010] along [1-21], in 97.1 Å² and 198 atoms; the film is strained by +3.0% and +1.8% in the plane and −0.8% along its normal", "values": {"electron_barrier_eV": 3.3, "hole_barrier_eV": 1.02, "work_of_separation_J_per_m2": 0.39, "shortest_distance_across_A": 2.6, "interface_dipole_eV": 0.93}, "standard_errors": {}, "definitions": {"electron_barrier_eV": "The substrate's conduction edge less the Fermi level.", "hole_barrier_eV": "The Fermi level less the substrate's valence edge.", "work_of_separation_J_per_m2": "The energy to part the interface into two relaxed slabs, with the film still strained.", "shortest_distance_across_A": "The shortest distance between an atom of the substrate and one of the film.", "interface_dipole_eV": "How far joining raises the film's levels against the substrate's, from where a common vacuum level puts them."}, "search": ["the learned potential PET-MAD, with D3's dispersion, relaxed 32 placings, and has a work of separation of 0.68 J/m² for this one", "Li₂S ends, before relaxing and in one cell of its face, in Li, S at 0.8 Å, Li at 1.6 Å", "TaAs₂ ends, before relaxing and in one cell of its face, in As₂, Ta at 0.8 Å, Ta at 1.9 Å, As₂ at 2.6 Å"], "other_endings": [], "bonding": "shortest distance across 2.60 Å (As–Li, the film's atom first); contacts within 1.17 times their covalent radii and 0.7 Å of both atoms' shortest: As–Li 3.1 per nm² at 2.60–2.73 Å", "structure": {"cell_A": [[0.0, 6.932, 0.0], [-14.007, -3.466, 0.0], [0.0, 0.0, 46.08]], "symbols": "Li S Li Li S Li Li S Li Li S Li Li S Li Li S Li Li S Li Li S Li Li S Li Li S Li Li S Li Li S Li Li S Li Li S Li Li S Li Li S Li Li S Li Li S Li Li S Li Li S Li Li S Li Li S Li Li S Li Li S Li Li S Li Li S Li Li S Li Li S Li Li S Li Li S Li Li S Li Li S Li Li S Li Li S Li Li S Li Li S Li Li S Li Li S Li Li S Li Li S Li Li S Li Li S Li As As Ta Ta As As As As Ta Ta As As As As Ta Ta As As As As Ta Ta As As As As Ta Ta As As As As Ta Ta As As As As Ta Ta As As As As Ta Ta As As As As Ta Ta As As As As Ta Ta As As As As Ta Ta As As As As Ta Ta As As", "substrate_atoms": 126, "positions_from_the_learned_potential_A": [[-8.0, 0.0, 7.04], [-10.0, 1.16, 7.7], [-12.0, 2.31, 8.55], [-10.0, 1.15, 10.16], [-12.01, 2.31, 10.99], [-8.0, -0.0, 11.79], [-12.01, 2.31, 13.42], [-8.0, -0.0, 14.24], [-10.01, 1.16, 15.05], [-8.0, -0.0, 16.69], [-10.01, 1.16, 17.5], [-12.01, 2.31, 18.32], [-10.01, 1.16, 19.96], [-12.01, 2.31, 20.76], [-8.0, -0.02, 21.56], [-12.04, 2.3, 23.23], [-12.01, -0.03, 24.01], [-10.02, 1.1, 24.72], [-4.0, 0.0, 7.04], [-6.0, 1.16, 7.7], [-8.0, 2.31, 8.55], [-6.0, 1.15, 10.16], [-8.0, 2.31, 10.99], [-4.0, -0.0, 11.79], [-8.0, 2.31, 13.42], [-4.0, -0.0, 14.24], [-6.0, 1.16, 15.05], [-4.0, -0.0, 16.69], [-6.0, 1.16, 17.5], [-8.0, 2.31, 18.32], [-6.0, 1.16, 19.96], [-8.0, 2.31, 20.75], [-4.01, 0.01, 21.58], [-8.0, 2.28, 23.22], [-7.99, -0.05, 23.95], [-6.02, 1.14, 24.77], [-6.0, 3.47, 7.04], [-8.0, 4.62, 7.7], [-10.0, -1.15, 8.55], [-8.0, 4.62, 10.16], [-10.0, -1.16, 10.99], [-6.0, 3.47, 11.79], [-10.01, -1.16, 13.42], [-6.0, 3.47, 14.24], [-8.0, 4.62, 15.05], [-6.0, 3.47, 16.69], [-8.0, 4.62, 17.5], [-10.01, -1.16, 18.32], [-8.0, 4.62, 19.96], [-10.01, -1.16, 20.74], [-6.0, 3.47, 21.59], [-10.02, -1.19, 23.2], [-10.03, 3.43, 23.98], [-8.03, 4.6, 24.79], [-14.0, -3.46, 7.04], [-2.0, 1.16, 7.7], [-4.0, 2.31, 8.55], [-2.0, 1.15, 10.16], [-4.0, 2.31, 10.99], [-0.0, -0.0, 11.79], [-4.0, 2.31, 13.42], [-0.0, -0.0, 14.24], [-2.0, 1.16, 15.05], [-0.0, -0.0, 16.69], [-2.0, 1.16, 17.5], [-4.0, 2.31, 18.32], [-2.0, 1.16, 19.96], [-4.01, 2.32, 20.75], [-0.01, 0.01, 21.61], [-4.0, 2.35, 23.23], [-4.02, 0.03, 23.98], [-2.06, 1.19, 24.8], [-2.0, 3.47, 7.04], [-4.0, 4.62, 7.7], [-6.0, -1.15, 8.55], [-4.0, 4.62, 10.16], [-6.0, -1.16, 10.99], [-2.0, 3.47, 11.79], [-6.0, -1.16, 13.42], [-2.0, 3.47, 14.24], [-4.0, 4.62, 15.05], [-2.0, 3.47, 16.69], [-4.0, 4.62, 17.5], [-6.0, -1.16, 18.32], [-4.0, 4.62, 19.96], [-6.0, -1.16, 20.74], [-2.0, 3.48, 21.57], [-5.98, -1.17, 23.22], [-6.0, 3.48, 24.05], [-3.94, 4.68, 24.95], [-10.0, 3.47, 7.04], [-12.0, -2.31, 7.7], [-14.0, -1.15, 8.55], [-12.01, -2.31, 10.16], [-14.01, -1.16, 10.99], [-10.01, 3.47, 11.79], [0.0, 2.31, 13.42], [-10.01, 3.47, 14.24], [-12.01, -2.31, 15.05], [-10.01, 3.47, 16.69], [-12.01, -2.31, 17.5], [0.0, 2.31, 18.32], [-12.01, -2.31, 19.96], [-0.0, 2.31, 20.74], [-10.01, 3.46, 21.56], [-14.01, -1.15, 23.23], [-0.03, 0.02, 24.06], [-12.02, -2.34, 24.91], [-12.0, 0.0, 7.04], [-14.0, 1.16, 7.7], [-2.0, 5.78, 8.55], [-14.01, 1.15, 10.16], [-2.0, 5.78, 10.99], [-12.01, -0.0, 11.79], [-2.0, 5.78, 13.42], [-12.01, 0.0, 14.24], [-0.0, 4.62, 15.05], [-12.01, 0.0, 16.69], [0.0, 4.62, 17.5], [-2.0, 5.78, 18.32], [0.0, 4.62, 19.96], [-2.0, 5.79, 20.75], [-12.01, -0.01, 21.58], [-2.02, 5.8, 23.23], [-1.98, 3.5, 23.96], [-13.99, 1.17, 24.81], [-9.82, 0.61, 39.04], [-13.6, 0.61, 38.77], [-11.68, 2.35, 38.15], [-1.82, 4.08, 37.16], [-13.84, 2.35, 36.59], [-10.81, 0.61, 36.29], [-2.09, 4.08, 34.44], [-13.08, 2.33, 34.21], [-11.1, 0.61, 33.62], [-1.21, 5.81, 32.54], [-13.23, 0.61, 31.95], [-10.22, 2.35, 31.72], [-1.49, 5.8, 29.88], [-12.47, 0.64, 29.59], [-10.5, 2.35, 29.0], [-0.62, 4.06, 28.05], [-12.73, 2.29, 27.33], [-9.51, 0.64, 27.15], [-9.82, 4.08, 39.04], [-13.6, -2.85, 38.77], [-11.68, -1.12, 38.15], [-1.82, 0.61, 37.16], [-13.84, -1.12, 36.59], [-10.81, 4.08, 36.29], [-2.09, 0.62, 34.44], [-13.08, -1.13, 34.21], [-11.1, 4.08, 33.62], [-1.21, 2.34, 32.54], [-13.23, -2.85, 31.95], [-10.22, -1.12, 31.72], [-1.5, 2.33, 29.88], [-12.48, -2.83, 29.55], [-10.5, -1.09, 29.0], [-0.64, 0.6, 28.0], [-12.74, -1.13, 27.34], [-9.46, 4.09, 27.17], [-2.81, 2.35, 39.04], [-6.6, 2.35, 38.77], [-4.68, 4.08, 38.15], [-8.83, 2.35, 37.16], [-6.83, 4.08, 36.59], [-3.81, 2.35, 36.29], [-9.09, 2.35, 34.44], [-6.08, 4.07, 34.21], [-4.09, 2.35, 33.62], [-8.21, 4.08, 32.54], [-6.22, 2.35, 31.95], [-3.21, 4.07, 31.71], [-8.5, 4.09, 29.87], [-5.46, 2.32, 29.57], [-3.48, 4.06, 28.97], [-7.63, 2.32, 28.05], [-5.75, 4.1, 27.32], [-2.5, 2.32, 27.14], [-2.81, 5.81, 39.04], [-6.6, -1.12, 38.77], [-4.68, 0.61, 38.15], [-8.83, -1.12, 37.16], [-6.83, 0.61, 36.59], [-3.81, 5.81, 36.29], [-9.09, -1.11, 34.44], [-6.08, 0.6, 34.21], [-4.09, 5.81, 33.62], [-8.21, 0.61, 32.54], [-6.22, -1.12, 31.95], [-3.22, 0.61, 31.72], [-8.5, 0.62, 29.91], [-5.47, -1.16, 29.57], [-3.48, 0.58, 29.01], [-7.63, -1.08, 28.03], [-5.71, 0.63, 27.37], [-2.47, 5.78, 27.11]], "relaxed_positions_A": [[-8.0, 0.0, 7.04], [-10.0, 1.16, 7.7], [-12.0, 2.31, 8.55], [-10.0, 1.15, 10.16], [-12.01, 2.31, 10.99], [-8.0, 0.0, 11.79], [-12.01, 2.31, 13.42], [-8.0, 0.0, 14.24], [-10.01, 1.16, 15.05], [-8.0, 0.0, 16.69], [-10.01, 1.16, 17.5], [-12.01, 2.31, 18.32], [-10.01, 1.16, 19.96], [-12.01, 2.31, 20.77], [-8.0, -0.02, 21.58], [-12.03, 2.32, 23.22], [-12.01, -0.01, 24.01], [-10.03, 1.12, 24.73], [-4.0, 0.0, 7.04], [-6.0, 1.16, 7.7], [-8.0, 2.31, 8.55], [-6.0, 1.15, 10.16], [-8.0, 2.31, 10.99], [-4.0, 0.0, 11.79], [-8.0, 2.31, 13.42], [-4.0, 0.0, 14.24], [-6.0, 1.16, 15.05], [-4.0, 0.0, 16.69], [-6.0, 1.16, 17.5], [-8.0, 2.31, 18.32], [-6.0, 1.16, 19.96], [-8.0, 2.31, 20.78], [-4.0, 0.01, 21.58], [-8.0, 2.29, 23.23], [-7.99, -0.03, 24.01], [-5.99, 1.14, 24.76], [-6.0, 3.47, 7.04], [-8.0, 4.62, 7.7], [-10.0, -1.15, 8.55], [-8.0, 4.62, 10.16], [-10.0, -1.16, 10.99], [-6.0, 3.47, 11.79], [-10.01, -1.16, 13.42], [-6.0, 3.47, 14.24], [-8.0, 4.62, 15.05], [-6.0, 3.47, 16.69], [-8.0, 4.62, 17.5], [-10.01, -1.16, 18.32], [-8.0, 4.62, 19.96], [-10.01, -1.16, 20.76], [-6.0, 3.47, 21.59], [-10.02, -1.17, 23.2], [-10.02, 3.45, 24.04], [-8.03, 4.62, 24.77], [-14.0, -3.46, 7.04], [-2.0, 1.16, 7.7], [-4.0, 2.31, 8.55], [-2.0, 1.15, 10.16], [-4.0, 2.31, 10.99], [0.0, 0.0, 11.79], [-4.0, 2.31, 13.42], [0.0, 0.0, 14.24], [-2.0, 1.16, 15.05], [0.0, 0.0, 16.69], [-2.0, 1.16, 17.5], [-4.0, 2.31, 18.32], [-2.0, 1.16, 19.96], [-4.01, 2.32, 20.77], [-0.01, 0.01, 21.59], [-3.99, 2.35, 23.22], [-4.01, 0.03, 24.0], [-2.05, 1.2, 24.77], [-2.0, 3.47, 7.04], [-4.0, 4.62, 7.7], [-6.0, -1.15, 8.55], [-4.0, 4.62, 10.16], [-6.0, -1.16, 10.99], [-2.0, 3.47, 11.79], [-6.0, -1.16, 13.42], [-2.0, 3.47, 14.24], [-4.0, 4.62, 15.05], [-2.0, 3.47, 16.69], [-4.0, 4.62, 17.5], [-6.0, -1.16, 18.32], [-4.0, 4.62, 19.96], [-6.0, -1.16, 20.76], [-1.99, 3.48, 21.57], [-5.98, -1.16, 23.22], [-6.0, 3.48, 24.11], [-3.94, 4.69, 24.89], [-10.0, 3.47, 7.04], [-12.0, -2.31, 7.7], [-14.0, -1.15, 8.55], [-12.01, -2.31, 10.16], [-14.01, -1.16, 10.99], [-10.01, 3.47, 11.79], [0.0, 2.31, 13.42], [-10.01, 3.47, 14.24], [-12.01, -2.31, 15.05], [-10.01, 3.47, 16.69], [-12.01, -2.31, 17.5], [0.0, 2.31, 18.32], [-12.01, -2.31, 19.96], [-0.0, 2.31, 20.76], [-10.01, 3.46, 21.57], [-14.01, -1.14, 23.21], [-0.02, 0.04, 24.08], [-12.02, -2.31, 24.86], [-12.0, 0.0, 7.04], [-14.0, 1.16, 7.7], [-2.0, 5.78, 8.55], [-14.01, 1.15, 10.16], [-2.0, 5.78, 10.99], [-12.01, 0.0, 11.79], [-2.0, 5.78, 13.42], [-12.01, 0.0, 14.24], [0.0, 4.62, 15.05], [-12.01, 0.0, 16.69], [0.0, 4.62, 17.5], [-2.0, 5.78, 18.32], [0.0, 4.62, 19.96], [-2.0, 5.79, 20.76], [-12.01, -0.0, 21.58], [-2.01, 5.81, 23.21], [-1.98, 3.52, 24.0], [-13.98, 1.19, 24.76], [-9.81, 0.59, 39.14], [-13.6, 0.59, 38.88], [-11.68, 2.33, 38.25], [-1.82, 4.06, 37.27], [-13.83, 2.33, 36.69], [-10.81, 0.59, 36.39], [-2.08, 4.06, 34.54], [-13.08, 2.31, 34.31], [-11.09, 0.59, 33.72], [-1.21, 5.79, 32.65], [-13.22, 0.59, 32.06], [-10.19, 2.33, 31.82], [-1.52, 5.78, 29.97], [-12.48, 0.62, 29.65], [-10.47, 2.33, 29.11], [-0.64, 4.06, 28.14], [-12.73, 2.27, 27.39], [-9.54, 0.62, 27.23], [-9.81, 4.06, 39.14], [-13.6, -2.87, 38.88], [-11.68, -1.14, 38.25], [-1.82, 0.59, 37.27], [-13.83, -1.14, 36.69], [-10.81, 4.06, 36.39], [-2.08, 0.6, 34.54], [-13.08, -1.15, 34.31], [-11.09, 4.06, 33.72], [-1.21, 2.32, 32.65], [-13.22, -2.87, 32.06], [-10.2, -1.14, 31.82], [-1.52, 2.31, 29.97], [-12.48, -2.86, 29.61], [-10.47, -1.12, 29.1], [-0.65, 0.58, 28.09], [-12.72, -1.15, 27.43], [-9.48, 4.08, 27.24], [-2.81, 2.33, 39.14], [-6.59, 2.33, 38.88], [-4.67, 4.06, 38.25], [-8.82, 2.33, 37.27], [-6.83, 4.06, 36.69], [-3.8, 2.33, 36.39], [-9.08, 2.33, 34.54], [-6.08, 4.05, 34.31], [-4.09, 2.33, 33.72], [-8.21, 4.06, 32.65], [-6.22, 2.33, 32.06], [-3.19, 4.06, 31.82], [-8.52, 4.07, 29.96], [-5.47, 2.29, 29.63], [-3.46, 4.04, 29.09], [-7.65, 2.3, 28.12], [-5.72, 4.09, 27.45], [-2.52, 2.28, 27.22], [-2.81, 5.79, 39.14], [-6.59, -1.14, 38.88], [-4.67, 0.59, 38.25], [-8.82, -1.14, 37.27], [-6.83, 0.59, 36.69], [-3.8, 5.79, 36.39], [-9.08, -1.14, 34.54], [-6.08, 0.58, 34.31], [-4.09, 5.79, 33.72], [-8.21, 0.59, 32.65], [-6.22, -1.14, 32.06], [-3.19, 0.59, 31.82], [-8.52, 0.6, 29.98], [-5.47, -1.16, 29.63], [-3.46, 0.57, 29.11], [-7.65, -1.12, 28.12], [-5.71, 0.62, 27.42], [-2.51, 5.76, 27.2]], "largest_force_eV_per_A": 0.041}, "notes_on_the_results": {"warnings": ["TaAs₂ has few states at its Fermi level, which its faces, strain or doping can therefore move, and it's calculated without spin–orbit coupling."]}, "run_times": ["structure search with the learned potential PET-MAD and D3 (198 atoms): 174 s on 16 vCPUs (Intel Xeon).", "r²SCAN+rVV10 potentials and edges of a bulk crystal in our DFT code (3 atoms): 6 s on 16 vCPUs (AMD EPYC).", "HSE06 band edges of a bulk crystal in our DFT code (3 atoms): 5 s on 16 vCPUs (AMD EPYC).", "r²SCAN+rVV10 relaxation of a slab in our DFT code, 3 runs (72 to 198 atoms): 79 to 569 s each on 16 vCPUs (AMD EPYC).", "r²SCAN+rVV10 single point of a slab in our DFT code (198 atoms): 335 s on 60 vCPUs (AMD EPYC).", "r²SCAN+rVV10 single point of a slab in our DFT code, 2 runs (72 to 126 atoms): 178 to 316 s each on 16 vCPUs (AMD EPYC, Intel Xeon)."]}